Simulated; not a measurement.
{"series": "Wet etching of MoO₂(OH)–OMoO₂OH by OH⁻", "what_changes": "the number of explicit waters", "about": "These values are gathered from the members' own records, and the series may have further members that aren't given here. A pair of members is compared in the methods that have both. The methods disagree on it if two put it in opposite orders, each by more than any stated margin, and it's otherwise too close to tell if one is within that margin. Signs are counted likewise. A percentage is null where the mean size is within the margin. Agreement between methods doesn't show that they're right.", "quantities": [{"quantity": "the free-energy barrier at 25 °C, in kJ/mol, as the largest rise from the separate reactants, their complex or an intermediate", "methods_and_checks": ["Each cluster is a free molecule, whose name gives the bond that breaks after a dash, or as atoms 1 and 2 of its SMILES, and one step's rate isn't a film's etch rate. The functionals' values are def2-TZVPD single points by PySCF 2.15.1, in SMD water unless another continuum is named, on B3LYP-D4's structures, which a learned potential proposed, and with B3LYP-D4's vibrations. Any CCSD(T) is Psi4 1.11's DLPNO, with MP2's correction to the basis limit and ωB97M-V's solvation. The separate reactants are the cluster alone, and the etchant with its waters, each at 1 mol/L but for water, which is pure. Every method's barrier is along the path whose top is the lowest found by ωB97M-V, though it may start from a minimum beside that path, and every method's highest free energy is on that same path, which needn't be the lowest by the other methods. These calculations missed their check against measurements. ωB97M-V's barriers are 13 kJ/mol (17%) off on average for molecules in water, and order 49 of 53 clearly different pairs rightly, but its differences are about as far off as the measured ones are large. Against films' etch rates it's 27 kJ/mol (30%) off for Si, Ge and their compounds, and 44 (54%) too low for metals' oxides. It orders only 24 of 35 clear pairs of films rightly, and wrongly makes nitride faster than silica in dilute HF, and Ge slower than Si in H₂O₂.", "A metal starts with at most four neighbours here, fewer than it has in many solids, and so may react far more easily than its film. Its levels include its uptake of water, which is taken to be fast, so they aren't like for like with a nonmetal's. It can take up only the case's own few waters, which it shares with any second metal, so it may still have too few.", {"for": ["no further water molecules", "1 further water molecule"], "about": "The continuum alone hydrates a small ion too weakly, so with few waters the separate reactants lie too high, by tens of kJ/mol where there are none, and the levels above them are too low. The barrier can still be much higher, with so little water to carry a proton or hydrate the group that leaves."}, "Water's own path also runs in such a bath, so a barrier above water's doesn't mean that this etchant slows the step."], "members": [{"member": "no further water molecules", "note": "Hydrolysis.", "ωB97M-V": 19.3, "PBE0-D3(BJ)": 26.9, "r²SCAN-D4": 21.8, "LC-ωPBE-D3(BJ)": 22.1, "ωB97M-V in C-PCM": 26.6}, {"member": "1 further water molecule", "note": "Hydrolysis.", "ωB97M-V": 11.5, "PBE0-D3(BJ)": 21.7, "r²SCAN-D4": 19.4, "LC-ωPBE-D3(BJ)": 14.3, "ωB97M-V in C-PCM": 0.0}, {"member": "2 further water molecules", "note": "Hydrolysis.", "ωB97M-V": 25.7, "PBE0-D3(BJ)": 37.5, "r²SCAN-D4": 34.7, "LC-ωPBE-D3(BJ)": 28.7, "ωB97M-V in C-PCM": 14.8}, {"member": "3 further water molecules", "note": "Hydrolysis.", "ωB97M-V": 29.8, "PBE0-D3(BJ)": 16.6, "LC-ωPBE-D3(BJ)": 26.6, "CCSD(T)": 46.4, "ωB97M-V in C-PCM": 38.9}, {"member": "4 further water molecules", "note": "Hydrolysis.", "ωB97M-V": 38.1, "PBE0-D3(BJ)": 57.8, "r²SCAN-D4": 48.8, "LC-ωPBE-D3(BJ)": 43.0}, {"member": "6 further water molecules", "note": "Hydrolysis.", "ωB97M-V": 41.3, "PBE0-D3(BJ)": 21.9, "r²SCAN-D4": 27.7, "LC-ωPBE-D3(BJ)": 36.3, "ωB97M-V in C-PCM": 52.2}]}, {"quantity": "the path's highest free energy above the separate reactants at 25 °C, in kJ/mol", "methods_and_checks": ["Each cluster is a free molecule, whose name gives the bond that breaks after a dash, or as atoms 1 and 2 of its SMILES, and one step's rate isn't a film's etch rate. The functionals' values are def2-TZVPD single points by PySCF 2.15.1, in SMD water unless another continuum is named, on B3LYP-D4's structures, which a learned potential proposed, and with B3LYP-D4's vibrations. Any CCSD(T) is Psi4 1.11's DLPNO, with MP2's correction to the basis limit and ωB97M-V's solvation. The separate reactants are the cluster alone, and the etchant with its waters, each at 1 mol/L but for water, which is pure. Every method's barrier is along the path whose top is the lowest found by ωB97M-V, though it may start from a minimum beside that path, and every method's highest free energy is on that same path, which needn't be the lowest by the other methods. These calculations missed their check against measurements. ωB97M-V's barriers are 13 kJ/mol (17%) off on average for molecules in water, and order 49 of 53 clearly different pairs rightly, but its differences are about as far off as the measured ones are large. Against films' etch rates it's 27 kJ/mol (30%) off for Si, Ge and their compounds, and 44 (54%) too low for metals' oxides. It orders only 24 of 35 clear pairs of films rightly, and wrongly makes nitride faster than silica in dilute HF, and Ge slower than Si in H₂O₂.", "A metal starts with at most four neighbours here, fewer than it has in many solids, and so may react far more easily than its film. Its levels include its uptake of water, which is taken to be fast, so they aren't like for like with a nonmetal's. It can take up only the case's own few waters, which it shares with any second metal, so it may still have too few.", {"for": ["no further water molecules", "1 further water molecule"], "about": "The continuum alone hydrates a small ion too weakly, so with few waters the separate reactants lie too high, by tens of kJ/mol where there are none, and the levels above them are too low. The barrier can still be much higher, with so little water to carry a proton or hydrate the group that leaves."}, "Water's own path also runs in such a bath, so a barrier above water's doesn't mean that this etchant slows the step."], "members": [{"member": "no further water molecules", "ωB97M-V": -118.9, "PBE0-D3(BJ)": -123.5, "r²SCAN-D4": -133.3, "LC-ωPBE-D3(BJ)": -115.0, "ωB97M-V in C-PCM": -157.4}, {"member": "1 further water molecule", "ωB97M-V": -92.2, "PBE0-D3(BJ)": -98.4, "r²SCAN-D4": -106.6, "LC-ωPBE-D3(BJ)": -87.7, "ωB97M-V in C-PCM": -123.5}, {"member": "2 further water molecules", "ωB97M-V": -73.1, "PBE0-D3(BJ)": -79.5, "r²SCAN-D4": -85.8, "LC-ωPBE-D3(BJ)": -69.6, "ωB97M-V in C-PCM": -109.0}, {"member": "3 further water molecules", "ωB97M-V": -63.3, "PBE0-D3(BJ)": -71.2, "LC-ωPBE-D3(BJ)": -59.8, "CCSD(T)": -51.1, "ωB97M-V in C-PCM": -91.9}, {"member": "4 further water molecules", "ωB97M-V": -49.3, "PBE0-D3(BJ)": -52.3, "r²SCAN-D4": -62.9, "LC-ωPBE-D3(BJ)": -44.6, "ωB97M-V in C-PCM": -87.9}, {"member": "6 further water molecules", "ωB97M-V": -51.8, "PBE0-D3(BJ)": -69.3, "r²SCAN-D4": -76.0, "LC-ωPBE-D3(BJ)": -50.9, "ωB97M-V in C-PCM": -77.1}]}]}